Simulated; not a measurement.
{"formula": "Cs3MoSe3", "space_group": "C2/m", "property": "band gap", "method": {"name": "HSE06, without phonons or spin–orbit coupling, but for the values that name the coupling", "program": "dft", "known_error": "In our tests on 150 semiconductors to which it gave 1 to 4 eV, HSE06 missed the measured gap by 0.3 eV on average, and was up to about 1 eV too narrow in ionic ones."}, "notes": ["HSE06's band edges were sought on its k-mesh, at points where the ground state's bands lie at or near their edges, and where its own levels pointed to a narrower gap. So a place that symmetry doesn't fix is usually taken from those bands, and is only rough.", "Coordinates of k are in the reciprocal axes of the conventional cell."], "values": {"band_gap_eV": 1.65, "gap_type": "indirect", "valence_top_at": "zone-boundary point k = (0, 0, 0.5)", "conduction_bottom_at": "near k = (0.75, 0, −0.28)", "least_direct_gap_eV": 1.76, "least_direct_gap_at": "near k = (0.32, 0, 0.12)", "band_gap_with_spin_orbit_eV": 1.64}, "structure": {"cell": {"a": 9.761, "b": 14.016, "c": 8.814, "beta": 117.09}, "sites": [["Cs", "4e", 0.25, 0.25, 0], ["Cs", "4h", 0, 0.1646, 0.5], ["Cs", "4i", 0.2719, 0, 0.3205], ["Mo", "4i", 0.4015, 0, 0.8663], ["Se", "4i", 0.156, 0, 0.8772], ["Se", "8j", 0.0854, 0.3578, 0.2856]], "relaxed_in": "r²SCAN+rVV10", "starting_structure": "a guess, made by putting other elements into another crystal's structure, and relaxing or resizing it with learned potentials"}, "ground_state": {"method": "r²SCAN+rVV10", "program": "dft", "energy_above_hull_meV_per_atom": 18, "band_gap_eV": 1.03, "magnetic_order": "none"}, "notes_on_the_results": {"notes": ["The gap with spin–orbit coupling is HSE06's, less the 0.01 eV that the coupling takes from the gap in r²SCAN on this structure."]}, "run_times": {"this_property": ["HSE06 single point with band energies (14 atoms, 36 k-points, bands at 7 k-points): 41 s on 32 vCPUs (Intel Xeon).", "r²SCAN single point (14 atoms, 3×3×3 k-mesh): 16 s on 4 vCPUs (Intel Xeon).", "r²SCAN single point (14 atoms, 84 k-points): 22 s on 16 vCPUs (Intel Xeon).", "r²SCAN single point with band energies, 3 runs (14 atoms, 3×3×3 k-mesh): from 8 s (bands at 51 k-points) to 24 s (bands at 49 k-points) on 16 vCPUs, summing to 42 s.", "r²SCAN+SOC single point with band energies (14 atoms, 3×3×3 k-mesh, with a search for the band edges over many further k-points): 39 s on 16 vCPUs (Intel Xeon).", "Together these used 50 vCPU-minutes.", "Of these, the runs added for a study of the band edges with spin–orbit coupling (methods run: r²SCAN, r²SCAN+SOC) used 29 vCPU-minutes.", "A calculation may also rest on runs that weren't added for it."]}}